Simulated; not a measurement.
{"formula": "Dy4Zr3O12", "space_group": "P-1", "property": "effective masses", "method": {"name": "r²SCAN without spin–orbit coupling or phonons, as the bare bands' conductivity masses, averaged over each edge's carriers at 300 K", "program": "Our DFT code and BoltzTraP2 26.3.1"}, "notes": ["A carrier's mass is the harmonic mean over directions.", "The distance to the next band is the least at one k-point, among the states within 0.1 eV of the edge.", "Real 4f levels, which are left out, can lie within the gap, and then take the place of a band edge.", "Coordinates of k are in the reciprocal axes of the conventional cell.", "The remaining notes are on the crystal's structure and ground state.", "Dy is calculated as trivalent, with its 4f electrons held in the core, so their moment and levels are left out. Its PAW file is pslibrary's, regenerated with an added f projector that was set by agreement with VASP.", "The gap in r²SCAN is usually too narrow, but the 4f levels that are left out, above all Pr's and Tb's, can really lie inside a wide gap, and make the real one narrower still."], "caution": "Some of these results are doubtful; see the notes after them.", "values": {"electron_mass_mₑ": 1.8, "electron_masses_by_direction_mₑ": {"at 12° from [011]": 1.2, "at 17° from [01−1]": 1.4, "at 16° from a": 6.2}, "electron_density_of_states_mass_mₑ": 2.1, "effective_density_of_conduction_states_at_300_K_per_cm3": 7.7e+19, "conduction_bottom_at": "zone-boundary point k = (0.5, 0, 0)", "distance_to_the_next_conduction_band_eV": 0.37, "hole_mass_mₑ": 3.7, "hole_masses_by_direction_mₑ": {"at 14° from a": 2.2, "at 14° from the normal to the ab plane": 4.8, "at 11° from b": 7.0}, "hole_density_of_states_mass_mₑ": 6.6, "effective_density_of_valence_states_at_300_K_per_cm3": 4.2e+20, "valence_top_at": "near k = (0.05, 0.36, −0.29)", "distance_to_the_next_valence_band_eV": 0.0}, "structure": {"cell": {"a": 6.306, "b": 6.368, "c": 6.548, "alpha": 99.93, "beta": 98.48, "gamma": 99.63}, "sites": [["Dy", "2i", 0.3026, 0.1345, 0.6106], ["Dy", "2i", 0.3865, 0.6993, 0.8656], ["Zr", "1a", 0, 0, 0], ["Zr", "2i", 0.1522, 0.6028, 0.3303], ["O", "2i", 0.023, 0.6786, 0.8831], ["O", "2i", 0.0783, 0.9129, 0.3051], ["O", "2i", 0.1716, 0.4307, 0.5747], ["O", "2i", 0.3142, 0.0654, 0.9402], ["O", "2i", 0.4121, 0.8114, 0.5651], ["O", "2i", 0.4147, 0.5834, 0.1797]], "relaxed_in": "r²SCAN", "starting_structure": "a guess, made by putting other elements into another crystal's structure, and relaxing or resizing it with learned potentials"}, "ground_state": {"method": "r²SCAN", "program": "our DFT code", "energy_above_hull_meV_per_atom": 0, "magnetic_order_without_4f_moments": "none"}, "notes_on_the_results": {"notes": ["The remaining notes are on the crystal's structure and ground state.", "Learned potentials relaxed some other structures of this formula and put them higher, and DFT didn't calculate them, so one may still be lower."], "on_the_method": {"known_error": "We have no test on bands as narrow as its holes', whose masses depend strongly on the functional, and whose real carriers often hop as small polarons."}}, "run_times": {"this_property": ["Our DFT code, r²SCAN single point with band energies, 5 runs (19 atoms, 48 k-points): from 16 s (bands at 122 k-points) to 33 s (bands at 320 k-points) on 16 vCPUs, summing to 1.9 min.", "Our DFT code, r²SCAN single point with band energies (19 atoms, 48 k-points, bands at 1 k-point): 23 s on 4 vCPUs (Intel Xeon).", "BoltzTraP2, band interpolation and Boltzmann transport (19 atoms, 8 bands, 654 irreducible k-points): 11 s on 4 vCPUs (AMD EPYC).", "Together these used 32 vCPU-minutes."]}}